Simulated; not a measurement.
{"formula": "AlTa6C3S6", "space_group": "C2/m", "property": "plasma frequency and Fermi velocity", "method": {"name": "r²SCAN", "program": "The DFT code and BoltzTraP2 26.3.1", "known_error": "In our tests on 28 metals, its plasma frequencies missed the measured ones by 13% in the median and were mostly too high, most of all in the magnets Fe and FeSn, at 1.7 and 2.6 times the measured."}, "notes": ["BoltzTraP2 interpolated the bands from 690 irreducible k-points. The sums over the Fermi surface are at 300 K, without spin–orbit coupling. The plasma frequency is Drude's, unscreened. All electrons are taken to have one mean free path λ, which isn't calculated. Correlations that make electrons heavier are left out."], "values": {"plasma_frequency_eV": 3.77, "rms_fermi_velocity_1e5_m_per_s": 5.83, "resistivity_times_mean_free_path_1e-16_ohm_m2": 21.9, "lowest_plasma_frequency_eV": 1.88, "highest_plasma_frequency_eV": 4.56, "resistivity_times_mean_free_path_along_best_axis_1e-16_ohm_m2": 15.2, "resistivity_times_mean_free_path_along_worst_axis_1e-16_ohm_m2": 68.5}, "structure": {"cell": {"a": 5.757, "b": 9.972, "c": 8.714, "beta": 102.9}, "sites": [["Al", "2a", 0, 0, 0], ["Ta", "4i", 0.1207, 0, 0.373], ["Ta", "8j", 0.1231, 0.3345, 0.3675], ["C", "2d", 0, 0.5, 0.5], ["C", "4h", 0, 0.1711, 0.5], ["S", "4i", 0.275, 0, 0.8291], ["S", "8j", 0.2221, 0.1653, 0.1737]], "relaxed_in": "r²SCAN", "starting_structure": "a guess, made by putting other elements into another crystal's structure, and relaxing or resizing it with learned potentials"}, "ground_state": {"method": "r²SCAN", "program": "dft", "energy_above_hull_meV_per_atom": 23, "magnetic_order": "none"}, "notes_on_the_results": {"notes": ["The plasma frequency is 4.56 eV at 4° from a, 4.27 along b and 1.88 at 4° from the normal to the ab plane, with a root mean square of 3.77. On their own k-mesh, these sums have 0.24 states per eV and atom at the Fermi level.", "The resistivity times λ is 15.2 × 10⁻¹⁶ Ω m² at 3° from a, 17.6 along b and 68.5 at 3° from the normal to the ab plane, with a harmonic mean of 21.9."]}, "run_times": {"this_property": ["r²SCAN single point with band energies, 5 runs (16 atoms, 192 k-points): from 11 s (bands at 93 k-points) to 28 s (bands at 690 k-points) on 16 vCPUs, summing to 1.8 min.", "BoltzTraP2, band interpolation and Boltzmann transport, 3 runs (16 atoms, 7 bands): from 4 s (277 irreducible k-points) to 6 s (690 irreducible k-points) on 4 vCPUs (Intel Xeon), summing to 16 s.", "Together these used 29 vCPU-minutes."]}}